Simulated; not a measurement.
{"film": "amorphous In–Si oxide (In:Si = 5:1)", "defect": "an oxygen vacancy", "series": "Oxygen vacancies in amorphous In–Si oxide (In:Si = 5:1), from site to site", "method": "Plane-wave PAW DFT in our DFT code, at the one k-point (¼, ¼, ¼) and at the film's own fixed lattice. r²SCAN found the structures, with the middle of a smooth cutoff at 330 eV in the searches and then at 540 eV. HSE06, DD-PBE0 and HISS are single points at those structures, at 510 eV. DD-PBE0 has 1/ε∞ = 0.274 of exact exchange, by the film's calculated ε∞, and HISS is a double range-separated hybrid. An even number of electrons was relaxed without spin, and then tested for a lower magnetic state in r²SCAN, but in the hybrids only at saddles with a narrow gap. \"HSE06, relaxed\" is no single point, but has each structure converged again in HSE06. At each charge DFT relaxed starting structures about the site, and for a full shell that stayed there a learned potential proposed more. The lowest form at the site was taken, which needn't be the lowest in the cell. Where hops were searched, it then settled, step by step, into any lower minimum that it reaches with its electrons kept, either over less than 0.2 eV or, if that minimum is no hop away, by a way no higher than its lowest hop. Values are for the settled form unless they say otherwise. A vacancy lies at that O site of the perfect film which is left over when all O are matched to those by the least movement, so it can move while trapped electrons stay on some of the same metals. An ionised one often settles at another site, and its main level then includes that move. Annealing, which wasn't done, would let an ionised one find lower sites and the glass close up further about it, and so raise its levels. Where no other start held two electrons, some moved metals or an O by 1 to 3 Å to make room for them, and how fast such a form arises is unknown. A hop moves an O or H by over 1.5 Å to another site, or changes what an H is bonded to. It keeps any trapped electrons at every minimum and saddle on its way, and in r²SCAN has a barrier back of at least 0.15 eV. Its barrier is r²SCAN's highest saddle over the start, with no zero-point energy or correction for images. Where it has several, those within 0.1 eV of that one were tested too, and some lower ones, as where its prefactor is large. Its rate adds the waiting time over any of them that lengthens the wait by a quarter or more in some method. An untested one may still be the slowest. A rate is along that one way, and counts no time in any minimum but the start. A hop's end may fall further. A single hop may be undone, so these aren't the activation energies of diffusion. Climbing-image nudged elastic bands (NEBs) ran towards the likeliest neighbouring minima. A saddle was sought at each hump, and any that converged was relaxed down both sides, until saddles, or NEBs with no hump, joined the two ends, or a few rounds had run. The lowest hops found are given, with each sort of end in turn. Rates are from harmonic transition-state theory with quantum modes and no thermal expansion, times Skodje and Truhlar's tunnelling factor for a parabolic barrier. A prefactor is one saddle's rate divided by exp(−barrier/kT), so it includes the zero-point energy, which the barrier leaves out. Every method's rate has r²SCAN's prefactor, in which any other mode within 15 cm⁻¹ of zero counts as 15. The modes are the whole cell's, at the lower cutoff. Structures and charges are r²SCAN's. A metal counts as bonded to O and to H within 2.65 and 2.45 Å for In and 2.15 and 1.95 Å for Si. A bond to O is broken or made if it passes that by 0.15 Å on both sides. Coordinates are in Å from the O, the vacant site, the H or the middle of two H.", "film's_making": "The film is modelled by 6 cubic and periodic cells of 155 atoms, with no surface and no hydrogen of their own. They're fully oxidised (In at +3, Si at +4), so no cation dopes them, and they have no carriers. A learned potential cooled each from a melt, at 30 K/ps from 1,900 to 700 K, at no pressure. Its cations began mixed at random, and cells so small can't show whether they would separate. r²SCAN relaxed the cells to zero pressure, though a cube keeps a shear stress, mostly of 1 to 2 GPa, and aged them: it put a vacancy (neutral, and +2) or a proton at each O, or a hydride beside each metal atom, relaxed, undid that and relaxed again, and kept forms that were over 0.04 eV lower with no O–O or metal–metal bond. A wider search can still find lower ones. A sputtered or ALD film isn't made so, and its structure may differ.", "known_errors": "A random sample of defects was repeated, across some tens of amorphous oxides of In or Sn with various other cations. At the same structures, 55 r²SCAN barriers differed in VASP by 0.04 eV (root mean square; 5% of their mean). Against the RPA at the same structures, 227 barriers differed by 14% of their mean in r²SCAN, 8% in HSE06, 7% in DD-PBE0 and 18% in HISS (root mean squares). On average r²SCAN's were 7% lower, and HISS's 7% higher. The following tests are of the same methods in amorphous In–Ga–Zn oxides, and not in this film. At 34 sites r²SCAN's search was repeated with twice the effort and another seed. Of their 50 lowest barriers, 37 stayed within 0.05 eV. The rest moved by a median of 24%, and three several-fold, mostly as the defect began in another form. At the full cutoff and with opposite finite differences, 12 hops' r²SCAN prefactors moved by 0.08 of a decade (root mean square; 20%), but the harmonic approximation itself wasn't tested. Converged again in cells eight times as large, in r²SCAN at the lower cutoff, 61 barriers moved by 0.10 eV (root mean square; 12% of their mean), and most where the defect rearranges the film widely. Nine more had saddles whose filled level lay over r²SCAN's conduction edge or within 0.3 eV of it, and at least four of those ionised. Even with their electrons kept at the defect, the nine fell by 25% on average (17% in HSE06 at those structures), and two by over 75%. ", "lab_check": "Nothing that this method gives for defects in this film has been checked against measurements. Against six measured amorphous oxides with Sn or Mg, HSE06's gaps were on average 31% too narrow, and HISS's and DD-PBE0's 12 and 15% off (root mean squares). What follows is of the same method in oxides of In, Ga and Zn alone. We found no measured barrier or rate that is known to be this defect's, so these values are unchecked. Models of films' anneals and transistors' drift that were built on like calculations have missed their tests against measurements.", "cell": {"atoms": "In50 Si10 O95", "side_Å": 12.62, "film's_density_g/cm³": 6.14}, "site": "cell 6, site 119 (In2Si), an O that was chosen at random, apart from its cell's others", "charges": [{"charge": "+2", "start": {"vacant_O_site_in_the_perfect_film,_which_isn't_the_chosen_one": {"its_metals_(and_how_many_O_each_has)": "In at 2.01 Å (5 O), In at 2.10 Å (6 O), In at 2.31 Å (6 O)", "Bader_charge_e": -1.24, "electron's_potential_energy_over_the_mean_at_O_eV": 0.66}}, "search": "14 relaxations at neighbouring places, 39 NEBs and 21 saddles", "hops": [{"hop": "the vacancy moves", "saddles_on_the_way": 2, "at_the_highest": "a rearrangement on the way", "film's_change": {"furthest_move": "In by 1.95 Å", "move_over_0.5_Å": "4 In and 5 O", "bonds_broken": "8 In–O", "bonds_made": "9 In–O"}, "saddle": {"its_unstable_mode_moves_most": "In", "moving_O's_metals": "Si at 1.61 Å (4 O), In at 2.16 Å (6 O)", "atoms_within_3.5_Å_of_the_moving_O_xyz": "O 0.00 0.00 0.00; Si 1.53 0.09 -0.48; In -1.86 1.09 -0.08; O 2.36 0.04 0.93; In 0.87 0.58 2.47; O 1.84 1.60 -1.19; O 2.06 -1.00 -1.54; O -1.17 1.33 2.26; O -1.12 2.90 -0.57; O 0.01 0.07 -3.17; O -0.74 -2.93 -1.01; O -2.47 0.32 -2.03; In 0.55 -1.93 -2.57; O -3.19 -0.36 0.70; In 0.48 -3.36 0.86", "imaginary_wavenumber_cm⁻¹": 39}, "end": {"metals_about_the_emptied_site": "In4"}, "end_over_the_start_eV": {"r²SCAN": 0.35, "HSE06": 0.43, "DD-PBE0": 0.45, "HISS": 0.57, "HSE06, relaxed": 0.43}, "barrier_eV": {"r²SCAN": 0.62, "HSE06": 0.63, "DD-PBE0": 0.64, "HISS": 0.72, "HSE06, relaxed": 0.59}, "barrier's_range_across_methods": {"eV": 0.13, "percent_of_their_mean": 20}, "zero-point_change_eV": -0.01, "rates": {"100 °C": {"prefactor_THz": 11.0, "log10_of_the_rate_per_second": {"r²SCAN": 4.6, "HSE06": 4.6, "DD-PBE0": 4.3, "HISS": 3.3, "HSE06, relaxed": 5.1}, "range_in_decades": 1.8}, "250 °C": {"prefactor_THz": 11.0, "log10_of_the_rate_per_second": {"r²SCAN": 7.1, "HSE06": 7.0, "DD-PBE0": 6.8, "HISS": 6.1, "HSE06, relaxed": 7.3}, "range_in_decades": 1.3}, "400 °C": {"prefactor_THz": 11.0, "log10_of_the_rate_per_second": {"r²SCAN": 8.4, "HSE06": 8.4, "DD-PBE0": 8.2, "HISS": 7.6, "HSE06, relaxed": 8.6}, "range_in_decades": 1.0}}}, {"hop": "the vacancy moves", "saddles_on_the_way": 1, "film's_change": {"furthest_move": "O by 1.66 Å", "move_over_0.5_Å": "7 O and 4 In", "bonds_broken": "8 In–O", "bonds_made": "9 In–O"}, "saddle": {"its_unstable_mode_moves_most": "O", "moving_O's_metals": "In at 2.10 Å (5 O), In at 2.32 Å (6 O), In at 2.52 Å (6 O), In at 2.62 Å (5 O)", "atoms_within_3.5_Å_of_the_moving_O_xyz": "O 0.00 0.00 0.00; In 1.55 1.33 0.47; In -1.69 1.37 -0.81; In -0.40 -1.86 1.66; In 1.09 -0.15 -2.38; O 0.03 2.59 -0.85; O -2.03 -2.09 0.54; O -2.58 1.17 1.14; In -0.92 1.67 2.47; O 2.42 1.36 -1.43; O 2.65 -0.06 1.74; O 1.85 -1.97 -1.71; O 1.32 -2.84 0.77; O -3.10 -0.21 -1.36; O -1.30 -0.24 3.23", "imaginary_wavenumber_cm⁻¹": 144}, "end": {"metals_about_the_emptied_site": "In4"}, "end_over_the_start_eV": {"r²SCAN": 1.49, "HSE06": 1.58, "DD-PBE0": 1.6, "HISS": 1.76, "HSE06, relaxed": 1.6}, "barrier_eV": {"r²SCAN": 1.66, "HSE06": 1.82, "DD-PBE0": 1.86, "HISS": 2.06, "HSE06, relaxed": 1.84}, "barrier's_range_across_methods": {"eV": 0.39, "percent_of_their_mean": 21}, "zero-point_change_eV": -0.03, "rates": {"100 °C": {"prefactor_THz": 2.4, "log10_of_the_rate_per_second": {"r²SCAN": -10.1, "HSE06": -12.2, "DD-PBE0": -12.7, "HISS": -15.4, "HSE06, relaxed": -12.5}, "range_in_decades": 5.3}, "250 °C": {"prefactor_THz": 2.1, "log10_of_the_rate_per_second": {"r²SCAN": -3.7, "HSE06": -5.2, "DD-PBE0": -5.6, "HISS": -7.5, "HSE06, relaxed": -5.4}, "range_in_decades": 3.8}, "400 °C": {"prefactor_THz": 2.0, "log10_of_the_rate_per_second": {"r²SCAN": -0.1, "HSE06": -1.3, "DD-PBE0": -1.6, "HISS": -3.1, "HSE06, relaxed": -1.5}, "range_in_decades": 2.9}}}, {"hop": "the vacancy moves", "saddles_on_the_way": 4, "at_the_highest": "a rearrangement on the way", "film's_change": {"furthest_move": "O by 2.13 Å", "move_over_0.5_Å": "6 O, 1 Si and 5 In", "bonds_broken": "6 In–O and 1 Si–O", "bonds_made": "6 In–O and 1 Si–O"}, "saddle": {"its_unstable_mode_moves_most": "Si", "moving_O's_metals": "In at 2.08 Å (4 O), In at 2.19 Å (6 O)", "atoms_within_3.5_Å_of_the_moving_O_xyz": "O 0.00 0.00 0.00; In -0.60 1.81 -0.81; In 2.09 -0.53 -0.38; Si -0.44 -2.07 0.67; O 1.09 -2.28 0.16; O -0.56 -1.49 2.20; O -1.86 -2.26 -0.05; O 1.65 -1.36 -2.43; O 0.45 1.90 -2.65; O -1.54 2.02 2.10; In 1.15 -0.54 3.08; O 3.00 1.16 -1.02; O 2.88 -0.34 1.90; O 0.55 3.46 0.10", "imaginary_wavenumber_cm⁻¹": 294}, "end": {"metals_about_the_emptied_site": "In2Si"}, "end_over_the_start_eV": {"r²SCAN": 1.43, "HSE06": 1.32, "DD-PBE0": 1.32, "HISS": 1.31}, "barrier_eV": {"r²SCAN": 1.74, "HSE06": 1.91, "DD-PBE0": 1.94, "HISS": 2.14, "HSE06, relaxed": 1.95}, "barrier's_range_across_methods": {"eV": 0.39, "percent_of_their_mean": 20}, "zero-point_change_eV": -0.07, "rates": {"100 °C": {"prefactor_THz": 14.0, "log10_of_the_rate_per_second": {"r²SCAN": -10.4, "HSE06": -12.6, "DD-PBE0": -13.0, "HISS": -15.7, "HSE06, relaxed": -13.2}, "range_in_decades": 5.3}, "250 °C": {"prefactor_THz": 10.0, "log10_of_the_rate_per_second": {"r²SCAN": -3.8, "HSE06": -5.4, "DD-PBE0": -5.7, "HISS": -7.6, "HSE06, relaxed": -5.8}, "range_in_decades": 3.8}, "400 °C": {"prefactor_THz": 8.6, "log10_of_the_rate_per_second": {"r²SCAN": -0.1, "HSE06": -1.3, "DD-PBE0": -1.6, "HISS": -3.1, "HSE06, relaxed": -1.7}, "range_in_decades": 2.9}}, "notes": ["At the end, relaxing in HSE06 led to another structure, with a move of 0.9 Å, so that has no value."]}]}, {"charge": "0", "start": {"vacant_O_site_in_the_perfect_film": {"its_metals_(and_how_many_O_each_has)": "Si at 1.61 Å (4 O), In at 2.18 Å (6 O), In at 2.24 Å (6 O)", "Bader_charge_e": -1.54, "electron's_potential_energy_over_the_mean_at_O_eV": -0.14}, "trapped_electrons": {"of_the_highest_filled_level": "Si with 3 O has 22% (and gains 0.99 e), In with 4 O has 13% (and gains 0.44 e)", "closest_of_those_metals": "Si–In at 2.62 Å, against 3.44 in the perfect film"}}, "search": "14 relaxations at neighbouring places, 20 NEBs and 22 saddles", "ionising": "It can give electrons to the conduction band. In r²SCAN the lowest such way found has its top 1.37 eV over the start. That is only an upper bound, and has no rate, since the band lies well over its true edge at this k-point.", "hops": [{"hop": "the vacancy moves", "saddles_on_the_way": 2, "film's_change": {"furthest_move": "O by 2.25 Å", "move_over_0.5_Å": "9 O and 3 In", "bonds_broken": "7 In–O", "bonds_made": "12 In–O and 1 Si–O"}, "saddle": {"its_unstable_mode_moves_most": "O", "moving_O's_metals": "In at 2.19 Å (5 O), In at 2.19 Å (5 O), In at 2.22 Å (6 O)", "atoms_within_3.5_Å_of_the_moving_O_xyz": "O 0.00 0.00 0.00; In -1.34 1.22 -1.23; In -0.59 -2.05 0.49; In 1.54 -0.51 -1.52; Si 0.85 0.63 1.98; O 1.50 1.95 1.25; O 1.55 -2.30 0.06; O 0.35 1.04 -2.72; O 2.24 -0.29 2.01; O -2.63 1.50 0.52; O -2.65 -1.49 0.93; In -2.56 0.23 2.30", "imaginary_wavenumber_cm⁻¹": 252}, "end": {"trapped_electrons": {"of_the_highest_filled_level": "In with 4 O has 19% (and gains 0.54 e), In with 4 O has 17% (and gains 0.55 e)", "closest_of_those_metals": "In–In at 2.97 Å, against 3.43 in the perfect film"}, "metals_about_the_emptied_site": "In3"}, "end_over_the_start_eV": {"r²SCAN": -1.76, "HSE06": -1.7, "DD-PBE0": -1.7, "HISS": -1.68}, "barrier_eV": {"r²SCAN": 0.63, "HSE06": 0.98, "DD-PBE0": 1.11, "HISS": 1.55}, "barrier's_range_across_methods": {"eV": 0.92, "percent_of_their_mean": 86}, "zero-point_change_eV": -0.08, "rates": {"100 °C": {"prefactor_THz": 19.0, "log10_of_the_rate_per_second": {"DD-PBE0": -1.8}}, "250 °C": {"prefactor_THz": 13.0, "log10_of_the_rate_per_second": {"DD-PBE0": 2.4}}, "400 °C": {"prefactor_THz": 11.0, "log10_of_the_rate_per_second": {"DD-PBE0": 4.7}}}, "notes": ["At the saddle, in r²SCAN, HSE06, HISS and relaxed HSE06, the highest filled level lies over the conduction edge or within 0.3 eV of it, so in a larger cell the band may take its electrons.", "At the end, relaxing in HSE06 led to another structure, with a move of 1.0 Å, so that has no value."]}], "notes": ["The search went on past any minimum in which its electrons stayed on the same two metals, or in the same lone pair of a Sn, Sb or Ge, and counted that as its own site.", "At the start, relaxing in HSE06 led to another structure, with a move of 0.5 Å, so that has no value."]}], "note_on_the_runs": "A run of rough relaxations has up to four, with the time of all and the steps of the longest.", "run_times": ["rough r²SCAN relaxations of a search, in our DFT code, 8 runs (154 atoms): 149 to 1,250 s each on 4 vCPUs (AMD EPYC, Intel Xeon).", "rough r²SCAN bands, with their saddles and descents, in our DFT code, 59 runs (154 atoms): 210 to 3,372 s each on 4 vCPUs (AMD EPYC, Intel Xeon).", "r²SCAN saddle search and single point, in our DFT code, 5 runs (154 atoms): 298 to 576 s each on 8 vCPUs (AMD EPYC, Intel Xeon).", "single points in HSE06, DD-PBE0, HISS, with the search for lower states, in our DFT code, 8 runs (154 atoms): 35 to 121 s each on one H100.", "HSE06 saddle search and single point, in our DFT code, 4 runs (154 atoms): 27 to 44 s each on one H100.", "r²SCAN relaxation and single point, in our DFT code, 4 runs (154 atoms): 227 to 405 s each on 8 vCPUs (AMD EPYC, Intel Xeon).", "HSE06 relaxation and single point, in our DFT code, 4 runs (154 atoms): 22 to 24 s each on one H100.", "the whole cell's rough r²SCAN force constants, by finite differences, in our DFT code, 6 runs (154 atoms): 129 to 190 s each on one H100."]}